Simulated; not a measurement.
{"formula": "Zr2NiGeSi", "space_group": "C2/m", "property": "orbital make-up of the electronic states", "method": {"name": "r²SCAN, with Löwdin's projections of the states", "program": "our DFT code", "known_error": "In our tests on 61 crystals, our DFT code and VASP agreed within 0.05 eV on a centre and 1 point on a share nine times in ten, but another choice of orbitals often changes a share by 10 to 60% of itself, and typically moves a centre by 0.1 eV, or by 0.3 for an early metal's d and 0.7 for a metal's p."}, "notes": ["Our DFT code projects the states on free atoms' orbitals, made orthogonal by Löwdin's method, and our own script averages over energy, so counts and shares are approximate.", "A shell's centre is the mean energy of the middle 80% of its filled states, over all its element's atoms, and its marks are the means around their 10% and 90% points. Its count includes its share of the bonds, so a formally empty shell has one too.", "Energies are from the Fermi level, and states are counted down to −12 eV, or −17 for Zr 4d, Ge 4s, Ge 4p and Si 3p. A shell may have gaps between its marks, so its centre is a mean and needn't be a level. Weight in a distant band can pull a mark far out, and the centre too.", "Densities of states are of both spins, and are converged to about 5%, except beside narrow peaks and in dips. Those at the Fermi level are averaged over about 0.1 eV, so beside a steep edge they take in its tail.", "The rest of the states lies in shells that aren't named, such as most elements' outer s, or in no orbital, as between the atoms. Most metals' empty p shells aren't projected on, so their neighbours' counts and shares take in part of that weight."], "structure": {"cell": {"a": 9.887, "b": 3.908, "c": 9.611, "beta": 118.04}, "sites": [["Zr", "4i", -0.0001, 0, 0.3292], ["Zr", "4i", 0.1893, 0, 0.1066], ["Ni", "4i", 0.2768, 0, 0.6391], ["Ge", "4i", 0.4782, 0, 0.1212], ["Si", "4i", 0.3551, 0, 0.4351]], "relaxed_in": "r²SCAN", "starting_structure": "a guess, made by putting other elements into another crystal's structure, and relaxing or resizing it with learned potentials"}, "values": {"filled_shells": {"Zr 4d": {"electrons_per_atom": 3.2, "centre_eV": -2.31, "lower_mark_eV": -6.5, "upper_mark_eV": -0.4}, "Ni 3d": {"electrons_per_atom": 8.9, "centre_eV": -2.44, "lower_mark_eV": -3.9, "upper_mark_eV": -1.0}, "Ge 4s": {"electrons_per_atom": 1.3, "centre_eV": -9.38, "lower_mark_eV": -10.9, "upper_mark_eV": -6.3}, "Ge 4p": {"electrons_per_atom": 3.0, "centre_eV": -3.33, "lower_mark_eV": -5.9, "upper_mark_eV": -1.5}, "Si 3p": {"electrons_per_atom": 3.1, "centre_eV": -3.76, "lower_mark_eV": -6.6, "upper_mark_eV": -1.2}}, "states_at_the_fermi_level_per_eV_per_atom": 0.64, "mean_states_per_eV_per_atom_in_ranges_from_the_fermi_level": {"−1.5 to 0 eV": 0.63, "−0.3 to 0 eV": 0.47, "0 to 0.3 eV": 0.56, "0 to 1.5 eV": 0.43}, "shares_at_the_fermi_level_percent": {"Zr 4d": 66, "Ni 3d": 19, "Si 3p": 5, "Ge 4p": 4, "the rest": 6}, "states_at_the_fermi_level_per_eV_per_atom_of_its_element": {"Zr 4d": 1.05, "Ni 3d": 0.6, "Ge 4s": 0.007, "Ge 4p": 0.14, "Si 3p": 0.16}}, "ground_state": {"method": "r²SCAN", "program": "our DFT code", "energy_above_hull_meV_per_atom": 0, "magnetic_order": "none"}, "notes_on_the_results": {"notes": ["Within 1.5 eV of the Fermi level the density of states, per eV and atom and averaged over about 0.1 eV, is highest (0.97) at −0.75 eV. It stays above half of that from −1.38 to −0.38 eV. Within 1.5 eV of the Fermi level it is lowest (0.24) at +0.90 eV."]}, "run_times": {"this_property": ["Our DFT code, r²SCAN single point with density of states (10 atoms, 10×10×10 k-mesh, 19×19×19 k-mesh for the density of states): 1.7 min on 16 vCPUs (AMD EPYC)."]}}